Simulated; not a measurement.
{"material": "Pm-3m TiRu(100) on I4/mmm SnF₄(001)", "family": "metals on semiconductors and insulators", "design": {"substrate": "SnF4", "film": "TiRu", "fit": 1}, "method": "One abrupt interface between two stoichiometric slabs in vacuum, at 0 K, with the film strained to the substrate. Indices are on the axes of each space group's standard setting. Each crystal was relaxed beforehand in r²SCAN+rVV10 in VASP. The learned potential PET-MAD ranked its faces and endings, and with D3 chose the arrangement, and but for magnetic metals and some other magnets set the film's thinning and inner displacements and each slab's far face, which DFT holds as they are. r²SCAN+rVV10 in our DFT code (PAW, 480 eV, dipole correction) relaxed up to 6 Å on each side of the interface, and the same atoms of each slab alone, for up to three pairs of endings. The values are those of the pair with the highest work of separation less the cost of its two cuts, which is the potential's less what the bare slabs gain in DFT. Band edges are those of the unstrained bulk crystals in HSE06, plus any spin–orbit shift from r²SCAN in VASP, lined up by the atoms' potentials in each slab's middle, and followed to the interface along any field there.", "check_against_measurements": {"summary": "The barriers were compared with published measurements on 249 pairs, whatever face was measured and with a pair's two barriers related by its measured gap, and were 0.45 eV off for electrons and 0.53 for holes (root mean square), with the largest misses on wide gaps. Their differences between two substrates under one metal beat predicting none, though for electrons only narrowly without the gaps of over 5 eV, but those between two metals on one substrate didn't: they were 0.44 eV off against 0.38, though 70% of those measured at 0.2 eV or more had the right sign. The works were compared with those of 62 pairs, mostly from liquid drops on ceramics or glass and then raised by 28% (the median by which the solid metals' calculated surface energies exceed their liquids' measured surface tensions), and were 0.76 J/m² too high on average, most of all on nitrides, SiC and diamond, and their differences were worse than predicting none (1.04 against 0.54 J/m²). The dipole is unchecked. Where two metals' barriers were calculated to differ by 0.65 eV or more, the measured difference was typically a third of that, so a ranking of metals is the calculation's, and may not hold in real contacts. The 25 electron barriers that were calculated at 0.6 eV or less, with 1.5 eV or more for holes, were 0.5 eV too low on average. About a fifth of the library was added after this comparison: most of its magnets, ordered alloys and semimetals, every crystal of over 24 atoms, and those with Pr, Nd or a noble gas. Eleven electron barriers with those metals, seven of them Cr's, were then 0.77 eV off, or 0.43 without Cr on BN, which was 2.2 eV too low. Three more were stopped unfinished.", "properties": {"electron barrier": {"bar": "missed, with an error in a change of substrate of 0.63 eV, against a bar of 0.40 and 1.31 for predicting no change", "least_change_taken_as_resolved": "0.65 eV"}, "hole barrier": {"bar": "missed, with an error in a change of substrate of 0.80 eV, against a bar of 0.40 and 1.71 for predicting no change", "least_change_taken_as_resolved": "0.8 eV"}}, "failed": {"a barrier's change between two metals on one substrate": "an error of 0.44 eV, against a bar of 0.40 and 0.38 for predicting no change", "work of separation": "an error in a change of 1.04 J/m², against a bar of 0.45 and 0.54 for predicting no change"}}, "known_limit": "Against measurements of liquid metals on crystals with a gap, this method's works of separation did worse than predicting no change. They are those of ideal, clean faces, and can be many times the measured ones, above all on diamond, SiC and nitrides. Our DFT code often warns that a k-mesh, which is shifted off Γ, lacks the crystal's symmetry. For 107 bulk crystals with that warning, the HSE06 gaps were within 0.1 eV of VASP's. Its effect on the slabs is untested.", "warnings": ["Nothing tests how far the two crystals would react in time, or whether this interface could be grown. Other faces, endings or oxygen contents can give very different values."], "caution": "Some of these results are doubtful; see the notes after them.", "substrate": {"formula": "SnF4", "space_group": "I4/mmm", "lattice_lengths_A": [4.065, 4.065, 7.606], "face": "(001)", "cells_in_the_ending": 1, "outer_planes_before_relaxing": "F, SnF₂ at 1.9 Å", "on_the_relaxed_bare_face": "each element's outermost atom lies at a depth of 0.0 Å for F and 1.9 Å for Sn", "hse06_gap_eV": 5.54, "r2scan_rvv10_gap_without_spin_orbit_coupling_eV": 4.07, "spin_orbit_coupling_included": true, "bare_ionisation_energy_eV": 12.5, "bare_electron_affinity_eV": 6.96}, "film": {"formula": "TiRu", "space_group": "Pm-3m", "lattice_lengths_A": [3.064, 3.064, 3.064], "face": "(100)", "cells_in_the_ending": 1, "outer_planes_before_relaxing": "Ru, Ti at 1.5 Å", "on_the_relaxed_bare_face": "each element's outermost atom lies at a depth of 0.0 Å for Ru and 1.3 Å for Ti", "note": "The lattice lengths are the unstrained crystal's, and the bare levels the strained film's.", "bare_work_function_eV": 3.93}, "fit": "9 cells of TiRu(100) on 5 of SnF₄(001), with [001] along [120], in 82.6 Å² and 197 atoms; the film is strained by −1.1% and −1.1% in the plane and +0.5% along its normal", "values": {"electron_barrier_eV": 0.01, "hole_barrier_eV": 5.53, "work_of_separation_J_per_m2": 0.83, "shortest_distance_across_A": 2.12, "interface_dipole_eV": -3.04}, "standard_errors": {"electron_barrier_eV": 0.2, "hole_barrier_eV": 0.2, "interface_dipole_eV": 0.2}, "definitions": {"electron_barrier_eV": "The substrate's conduction edge less the Fermi level.", "hole_barrier_eV": "The Fermi level less the substrate's valence edge.", "work_of_separation_J_per_m2": "The energy to part the interface into two relaxed slabs, with the film still strained.", "shortest_distance_across_A": "The shortest distance between an atom of the substrate and one of the film.", "interface_dipole_eV": "How far joining raises the film's levels against the substrate's, from where a common vacuum level puts them.", "standard_errors": "Rough allowances for tied endings, a field in a slab, charge in r²SCAN's bands or a semimetal's gap on the k-mesh. They aren't statistical, and leave out the method's own error."}, "search": ["the learned potential PET-MAD, with D3's dispersion, relaxed 32 placings of 2 pairs of endings, and has a work of separation of 1.11 J/m² for this one", "SnF₄ ends, before relaxing and in one cell of its face, in F, SnF₂ at 1.9 Å", "TiRu ends, before relaxing and in one cell of its face, in Ru, Ti at 1.5 Å"], "other_endings": [], "bonding": "shortest distance across 2.12 Å (Ru–F, the film's atom first); contacts within 1.17 times their covalent radii and 0.7 Å of both atoms' shortest: Ru–F 6.1 per nm² at 2.12–2.29 Å", "structure": {"cell_A": [[4.065, 8.129, 0.0], [-8.129, 4.065, 0.0], [0.0, 0.0, 44.8]], "symbols": "F Sn F F F F Sn F F F F Sn F F F F Sn F F F F Sn F F F F Sn F F F F Sn F F F F Sn F F F F Sn F F F F Sn F F F F Sn F F F F Sn F F F F Sn F F F F Sn F F F F Sn F F F F Sn F F F F Sn F F F F Sn F F F F Sn F F F F Sn F F F F Sn F F F F Sn F F F F Sn F F F F Sn F F F F Sn F F F Ti Ru Ti Ru Ti Ru Ti Ru Ti Ru Ti Ru Ti Ru Ti Ru Ti Ru Ti Ru Ti Ru Ti Ru Ti Ru Ti Ru Ti Ru Ti Ru Ti Ru Ti Ru Ti Ru Ti Ru Ti Ru Ti Ru Ti Ru Ti Ru Ti Ru Ti Ru Ti Ru Ti Ru Ti Ru Ti Ru Ti Ru Ti Ru Ti Ru Ti Ru Ti Ru Ti Ru", "substrate_atoms": 125, "positions_from_the_learned_potential_A": [[-4.08, 4.07, 6.61], [-4.07, 4.06, 8.49], [-4.07, 6.09, 8.47], [-2.04, 4.06, 8.47], [-0.0, 8.13, 10.38], [-2.03, 6.1, 10.51], [-2.03, 6.1, 12.4], [-2.03, 4.06, 12.4], [-4.06, 6.1, 12.4], [-2.03, 6.1, 14.3], [-4.06, 4.06, 14.3], [-4.06, 4.06, 16.2], [-4.06, 6.1, 16.2], [-2.03, 4.06, 16.2], [-0.0, 8.13, 18.1], [-2.03, 6.1, 18.11], [-2.03, 6.1, 20.01], [-2.03, 4.06, 20.01], [-4.06, 6.1, 20.01], [-2.03, 6.1, 21.93], [-4.1, 4.05, 21.9], [-4.04, 4.08, 23.79], [-4.05, 6.12, 24.06], [-1.99, 4.08, 23.88], [-0.0, 7.88, 25.8], [-4.08, 8.13, 6.61], [-4.07, 8.13, 8.49], [-4.07, 10.16, 8.47], [-2.04, 8.13, 8.47], [-4.07, 4.07, 10.38], [-2.03, 10.16, 10.51], [-2.03, 10.16, 12.4], [-2.03, 8.13, 12.4], [-4.06, 10.16, 12.4], [-2.03, 10.16, 14.3], [-4.06, 8.13, 14.3], [-4.06, 8.13, 16.2], [-4.06, 10.16, 16.2], [-2.03, 8.13, 16.2], [-4.06, 4.06, 18.1], [-2.03, 10.16, 18.11], [-2.03, 10.16, 20.01], [-2.03, 8.13, 20.01], [-4.06, 10.16, 20.01], [-2.03, 10.16, 21.93], [-4.03, 8.16, 21.89], [-4.07, 8.16, 23.79], [-4.05, 10.2, 24.14], [-2.04, 8.15, 24.12], [-3.75, 4.08, 25.81], [4.05, 8.13, 6.61], [4.06, 8.13, 8.49], [-0.0, 2.03, 8.47], [-6.1, 4.06, 8.47], [-4.07, 8.13, 10.38], [-6.1, 6.1, 10.51], [-6.1, 6.1, 12.4], [-6.1, 4.06, 12.4], [-0.0, 2.03, 12.4], [-6.1, 6.1, 14.3], [-8.13, 4.06, 14.3], [0.0, 0.0, 16.2], [-0.0, 2.03, 16.2], [-6.1, 4.06, 16.2], [-4.06, 8.13, 18.1], [-6.1, 6.1, 18.11], [-6.1, 6.1, 20.01], [-6.1, 4.06, 20.01], [-0.0, 2.03, 20.01], [-6.09, 6.1, 21.93], [-4.04, 12.16, 21.9], [-8.11, 4.11, 23.8], [0.01, 2.09, 23.88], [-6.06, 4.08, 24.16], [-4.33, 8.14, 25.8], [-0.01, 4.07, 6.61], [-0.0, 4.06, 8.49], [-0.0, 6.09, 8.47], [2.03, 4.06, 8.47], [-0.0, 0.0, 10.38], [2.03, 6.1, 10.51], [2.03, 6.1, 12.4], [2.03, 4.06, 12.4], [-0.0, 6.1, 12.4], [2.03, 6.1, 14.3], [0.0, 4.06, 14.3], [-0.0, 4.06, 16.2], [-0.0, 6.1, 16.2], [2.03, 4.06, 16.2], [4.06, 8.13, 18.1], [2.03, 6.1, 18.11], [2.03, 6.1, 20.01], [2.03, 4.06, 20.01], [-0.0, 6.1, 20.01], [2.03, 6.1, 21.93], [0.0, 4.07, 21.72], [0.01, 4.09, 23.61], [0.01, 6.1, 23.87], [2.02, 4.08, 23.87], [-0.0, 0.33, 25.82], [-0.01, 8.13, 6.61], [-0.0, 8.13, 8.49], [-0.0, 10.16, 8.47], [2.03, 8.13, 8.47], [-0.0, 4.07, 10.38], [-2.03, 2.03, 10.51], [-2.03, 2.03, 12.4], [2.03, 8.13, 12.4], [-4.06, 2.03, 12.4], [-2.03, 2.03, 14.3], [0.0, 8.13, 14.3], [-0.0, 8.13, 16.2], [-4.06, 2.03, 16.2], [2.03, 8.13, 16.2], [-0.0, 4.06, 18.1], [-2.03, 2.03, 18.11], [-2.03, 2.03, 20.01], [2.03, 8.13, 20.01], [-4.06, 2.03, 20.01], [-2.03, 2.03, 21.93], [-0.02, 8.17, 21.89], [0.0, 8.14, 23.78], [-4.05, 2.03, 24.14], [2.04, 8.13, 24.06], [0.03, 4.11, 25.59], [-3.36, 7.46, 38.19], [-1.33, 8.13, 36.74], [-3.36, 7.46, 35.16], [-1.33, 8.13, 33.64], [-3.36, 7.46, 32.07], [-1.33, 8.14, 30.6], [-3.34, 7.45, 28.96], [-1.21, 8.13, 27.66], [-2.0, 10.17, 38.19], [-4.04, 2.71, 36.74], [-2.01, 10.17, 35.16], [-4.04, 2.71, 33.64], [-2.01, 10.16, 32.06], [-4.04, 2.71, 30.6], [-2.01, 10.16, 28.92], [-4.03, 2.83, 27.66], [-4.71, 4.75, 38.19], [-2.69, 5.42, 36.74], [-4.72, 4.75, 35.16], [-2.69, 5.42, 33.64], [-4.72, 4.74, 32.07], [-2.68, 5.42, 30.61], [-4.74, 4.75, 28.97], [-2.73, 5.38, 27.67], [-0.65, 6.11, 38.19], [1.38, 6.78, 36.74], [-0.65, 6.1, 35.16], [1.38, 6.78, 33.64], [-0.65, 6.1, 32.06], [1.38, 6.77, 30.61], [-0.65, 6.09, 28.96], [1.35, 6.81, 27.68], [0.71, 8.82, 38.19], [-1.33, 1.36, 36.74], [0.7, 8.81, 35.16], [-1.33, 1.36, 33.64], [0.7, 8.81, 32.06], [-1.33, 1.36, 30.61], [0.71, 8.83, 28.96], [-1.28, 1.31, 27.67], [-2.0, 3.4, 38.19], [0.02, 4.07, 36.74], [-2.01, 3.39, 35.16], [0.02, 4.07, 33.64], [-2.01, 3.39, 32.06], [0.02, 4.07, 30.61], [-2.0, 3.39, 28.95], [0.02, 4.07, 27.69], [2.06, 4.75, 38.19], [-4.04, 9.48, 36.74], [2.06, 4.75, 35.16], [-4.04, 9.49, 33.64], [2.06, 4.74, 32.06], [-4.03, 9.49, 30.6], [2.05, 4.74, 28.96], [-4.04, 9.38, 27.66], [3.42, 7.46, 38.19], [-6.75, 4.07, 36.74], [3.41, 7.46, 35.16], [-6.75, 4.07, 33.64], [3.41, 7.45, 32.07], [-6.75, 4.06, 30.6], [3.41, 7.43, 28.97], [-6.86, 4.07, 27.67], [0.71, 2.04, 38.19], [-5.4, 6.78, 36.74], [0.7, 2.04, 35.16], [-5.4, 6.78, 33.64], [0.7, 2.04, 32.06], [-5.4, 6.77, 30.61], [0.7, 2.04, 28.96], [-5.35, 6.82, 27.68]], "relaxed_positions_A": [[-4.08, 4.07, 6.61], [-4.07, 4.06, 8.49], [-4.07, 6.09, 8.47], [-2.04, 4.06, 8.47], [-0.0, 8.13, 10.38], [-2.03, 6.1, 10.51], [-2.03, 6.1, 12.4], [-2.03, 4.06, 12.4], [-4.06, 6.1, 12.4], [-2.03, 6.1, 14.3], [-4.06, 4.06, 14.3], [-4.06, 4.06, 16.2], [-4.06, 6.1, 16.2], [-2.03, 4.06, 16.2], [0.0, 8.13, 18.1], [-2.03, 6.1, 18.11], [-2.03, 6.1, 20.01], [-2.03, 4.06, 20.01], [-4.06, 6.1, 20.01], [-2.03, 6.1, 21.91], [-4.08, 4.06, 21.86], [-4.05, 4.06, 23.77], [-4.06, 6.1, 24.05], [-2.0, 4.09, 23.86], [-0.08, 7.95, 25.78], [-4.08, 8.13, 6.61], [-4.07, 8.13, 8.49], [-4.07, 10.16, 8.47], [-2.04, 8.13, 8.47], [-4.07, 4.07, 10.38], [-2.03, 10.16, 10.51], [-2.03, 10.16, 12.4], [-2.03, 8.13, 12.4], [-4.06, 10.16, 12.4], [-2.03, 10.16, 14.3], [-4.06, 8.13, 14.3], [-4.06, 8.13, 16.2], [-4.06, 10.16, 16.2], [-2.03, 8.13, 16.2], [-4.06, 4.06, 18.1], [-2.03, 10.16, 18.11], [-2.03, 10.16, 20.01], [-2.03, 8.13, 20.01], [-4.06, 10.16, 20.01], [-2.03, 10.17, 21.92], [-4.06, 8.12, 21.85], [-4.07, 8.14, 23.77], [-4.06, 10.18, 24.02], [-2.04, 8.13, 24.01], [-3.85, 3.98, 25.79], [4.05, 8.13, 6.61], [4.06, 8.13, 8.49], [-0.0, 2.03, 8.47], [-6.1, 4.06, 8.47], [-4.07, 8.13, 10.38], [-6.1, 6.1, 10.51], [-6.1, 6.1, 12.4], [-6.1, 4.06, 12.4], [0.0, 2.03, 12.4], [-6.1, 6.1, 14.3], [-8.13, 4.06, 14.3], [0.0, 0.0, 16.2], [0.0, 2.03, 16.2], [-6.1, 4.06, 16.2], [-4.06, 8.13, 18.1], [-6.1, 6.1, 18.11], [-6.1, 6.1, 20.01], [-6.1, 4.06, 20.01], [0.0, 2.03, 20.01], [-6.09, 6.09, 21.91], [-4.06, 12.18, 21.86], [-8.12, 4.08, 23.77], [-0.02, 2.07, 23.87], [-6.08, 4.07, 24.02], [-4.25, 8.21, 25.79], [-0.01, 4.07, 6.61], [-0.0, 4.06, 8.49], [-0.0, 6.09, 8.47], [2.03, 4.06, 8.47], [-0.0, 0.0, 10.38], [2.03, 6.1, 10.51], [2.03, 6.1, 12.4], [2.03, 4.06, 12.4], [0.0, 6.1, 12.4], [2.03, 6.1, 14.3], [0.0, 4.06, 14.3], [0.0, 4.06, 16.2], [0.0, 6.1, 16.2], [2.03, 4.06, 16.2], [4.06, 8.13, 18.1], [2.03, 6.1, 18.11], [2.03, 6.1, 20.01], [2.03, 4.06, 20.01], [0.0, 6.1, 20.01], [2.04, 6.1, 21.91], [0.0, 4.07, 21.74], [0.0, 4.07, 23.64], [0.02, 6.08, 23.87], [2.01, 4.05, 23.88], [0.08, 0.21, 25.8], [-0.01, 8.13, 6.61], [-0.0, 8.13, 8.49], [-0.0, 10.16, 8.47], [2.03, 8.13, 8.47], [-0.0, 4.07, 10.38], [-2.03, 2.03, 10.51], [-2.03, 2.03, 12.4], [2.03, 8.13, 12.4], [-4.06, 2.03, 12.4], [-2.03, 2.03, 14.3], [0.0, 8.13, 14.3], [0.0, 8.13, 16.2], [-4.06, 2.03, 16.2], [2.03, 8.13, 16.2], [0.0, 4.06, 18.1], [-2.03, 2.03, 18.11], [-2.03, 2.03, 20.01], [2.03, 8.13, 20.01], [-4.06, 2.03, 20.01], [-2.04, 2.03, 21.91], [0.0, 8.14, 21.85], [-0.0, 8.12, 23.77], [-4.06, 2.02, 24.01], [2.03, 8.13, 24.05], [-0.0, 4.08, 25.64], [-3.36, 7.46, 38.28], [-1.33, 8.13, 36.84], [-3.36, 7.45, 35.25], [-1.33, 8.13, 33.73], [-3.36, 7.45, 32.19], [-1.33, 8.13, 30.68], [-3.34, 7.45, 29.1], [-1.23, 8.13, 27.73], [-2.0, 10.17, 38.28], [-4.04, 2.71, 36.84], [-2.01, 10.16, 35.25], [-4.04, 2.71, 33.73], [-2.01, 10.16, 32.18], [-4.04, 2.7, 30.68], [-2.01, 10.16, 29.06], [-4.04, 2.8, 27.73], [-4.71, 4.75, 38.28], [-2.68, 5.42, 36.84], [-4.72, 4.74, 35.25], [-2.68, 5.42, 33.73], [-4.72, 4.74, 32.19], [-2.68, 5.42, 30.69], [-4.73, 4.74, 29.1], [-2.71, 5.4, 27.76], [-0.65, 6.1, 38.28], [1.38, 6.77, 36.84], [-0.65, 6.1, 35.25], [1.38, 6.77, 33.73], [-0.65, 6.1, 32.19], [1.38, 6.77, 30.69], [-0.65, 6.09, 29.1], [1.37, 6.79, 27.76], [0.71, 8.81, 38.28], [-1.33, 1.35, 36.84], [0.7, 8.81, 35.25], [-1.33, 1.35, 33.73], [0.7, 8.81, 32.19], [-1.33, 1.35, 30.69], [0.71, 8.82, 29.1], [-1.31, 1.33, 27.75], [-2.0, 3.39, 38.28], [0.03, 4.06, 36.84], [-2.01, 3.39, 35.25], [0.03, 4.06, 33.73], [-2.01, 3.39, 32.19], [0.03, 4.06, 30.69], [-2.0, 3.38, 29.1], [0.02, 4.06, 27.75], [2.06, 4.75, 38.28], [-4.04, 9.48, 36.84], [2.06, 4.74, 35.25], [-4.04, 9.48, 33.73], [2.06, 4.74, 32.19], [-4.03, 9.49, 30.68], [2.06, 4.74, 29.1], [-4.04, 9.39, 27.73], [3.42, 7.46, 38.28], [-6.75, 4.06, 36.84], [3.41, 7.45, 35.25], [-6.75, 4.06, 33.73], [3.41, 7.45, 32.19], [-6.74, 4.06, 30.68], [3.41, 7.43, 29.1], [-6.84, 4.06, 27.73], [0.71, 2.04, 38.28], [-5.39, 6.77, 36.84], [0.7, 2.03, 35.25], [-5.39, 6.77, 33.73], [0.7, 2.03, 32.19], [-5.39, 6.77, 30.69], [0.71, 2.03, 29.1], [-5.37, 6.79, 27.76]], "largest_force_eV_per_A": 0.045}, "notes_on_the_results": {"warnings": ["The Fermi level has reached r²SCAN's own conduction band, whose carriers hold it back, so the barriers are less sure. The edges are read just behind the relaxed atoms."]}, "run_times": ["structure search with the learned potential PET-MAD and D3 (197 atoms): 833 s on 16 vCPUs (AMD EPYC).", "r²SCAN+rVV10 potentials and edges of a bulk crystal in our DFT code (5 atoms): 5 s on 16 vCPUs (AMD EPYC).", "HSE06 band edges of a bulk crystal in our DFT code (5 atoms): 6 s on 16 vCPUs (AMD EPYC).", "r²SCAN+rVV10 relaxation of a slab in our DFT code, 3 runs (72 to 197 atoms): 74 to 803 s each on 16 vCPUs (Intel Xeon).", "r²SCAN+rVV10 single point of a slab in our DFT code (197 atoms): 373 s on 60 vCPUs (Intel Xeon).", "r²SCAN+rVV10 single point of a slab in our DFT code, 2 runs (72 to 125 atoms): 33 to 141 s each on 16 vCPUs (AMD EPYC)."]}